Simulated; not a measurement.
{"material": "amorphous As₃₉Ge₁₇Te₃₉.₂Se₄.₈", "family": "chalcogenide glasses", "design": {"Ge": 17, "As": 39, "Sb": 0, "Si": 0, "Ga": 0, "chalcogens": {"Te": 89, "Se": 11}}, "nominal_atomic_percent": {"As": 39, "Ge": 17, "Te": 39.16, "Se": 4.84}, "method": "One small cell of this glass, which a learned potential quenched from the melt. r²SCAN-D3 in the DFT code relaxed the atoms without spin, in a cell whose volume the potential had set, and HSE06 was run on the result. A gap lies between a cell's highest filled and lowest empty levels at Γ. The gap without tail states leaves about four orbitals per hundred atoms out of each band. The formation energy is from the elements' crystals, with no correction. The quench is many orders of magnitude faster than any real melt's, and the glass has no hydrogen or pores, so a deposited film may be denser or lighter. This composition may crystallise or unmix when it is really melted. In tests r²SCAN-D3 lowered the potential's resting cells by 20 to 75 meV/atom, so the potential's structures are approximate.", "check_against_measurements": "None of these values has been checked against measurements.", "atoms_in_the_cell": {"As": 32, "Ge": 14, "Se": 4, "Te": 32}, "shows_crystalline_order": false, "formation_energy_ev_per_atom": 0.057, "r2scan_gap_ev": 0.764, "r2scan_gap_without_tail_states_ev": 1.211, "hse06_gap_ev": 1.089, "hse06_gap_without_tail_states_ev": 1.578, "relaxation": {"converged": true, "steps": 20, "energy_change_ev": -2.225, "largest_force_left_ev_per_angstrom": 0.038}, "structure_from_the_learned_potential": {"cubic_cell_side_angstrom": 13.718, "positions_angstrom": {"As": [[6.072, 6.816, 5.644], [4.777, 13.541, 11.604], [0.824, 4.383, 6.665], [5.597, 1.453, 1.774], [11.867, 13.145, 6.424], [13.312, 6.299, 5.652], [3.218, 13.318, 4.196], [1.194, 11.085, 7.888], [1.626, 5.455, 8.811], [5.426, 10.131, 11.979], [3.893, 1.717, 10.193], [9.732, 7.994, 4.711], [7.555, 7.552, 1.524], [4.955, 3.699, 11.263], [9.526, 6.708, 12.379], [12.411, 11.265, 8.042], [12.848, 5.212, 12.531], [10.646, 0.077, 10.211], [2.746, 10.817, 4.237], [11.754, 11.56, 10.429], [5.292, 0.064, 5.586], [0.694, 10.283, 5.571], [1.729, 2.444, 1.137], [9.912, 4.75, 0.172], [11.886, 7.518, 12.321], [5.812, 10.86, 1.858], [9.036, 9.49, 6.601], [10.059, 0.824, 1.774], [6.684, 11.072, 8.579], [6.523, 2.954, 7.533], [3.862, 9.309, 1.674], [6.677, 10.514, 4.19]], "Ge": [[1.727, 4.947, 1.181], [5.207, 7.442, 0.79], [0.483, 6.214, 3.158], [0.297, 0.924, 9.501], [3.296, 10.379, 13.235], [4.535, 12.993, 2.119], [11.149, 12.291, 2.273], [13.322, 1.308, 1.663], [8.556, 12.752, 11.058], [11.761, 8.207, 0.976], [1.403, 7.932, 5.988], [6.388, 0.865, 13.198], [12.221, 4.897, 10.082], [7.36, 8.11, 3.937]], "Se": [[1.714, 2.181, 11.074], [13.392, 6.788, 9.192], [4.579, 2.271, 6.268], [8.106, 12.917, 13.396]], "Te": [[7.37, 2.914, 11.938], [7.464, 4.525, 5.422], [9.661, 0.003, 7.75], [4.368, 5.095, 1.576], [2.863, 12.959, 0.042], [4.347, 10.597, 9.652], [11.067, 5.986, 2.206], [6.671, 13.688, 9.419], [9.652, 5.465, 10.083], [8.46, 10.239, 10.381], [5.525, 4.912, 8.993], [5.306, 7.503, 11.906], [2.908, 7.616, 8.057], [2.208, 2.499, 3.649], [0.211, 8.741, 2.253], [1.831, 13.598, 7.521], [9.98, 5.674, 5.985], [11.617, 1.213, 13.386], [1.184, 9.587, 11.972], [0.047, 12.463, 2.171], [10.171, 10.296, 0.848], [11.298, 8.863, 7.804], [4.647, 10.103, 5.838], [7.172, 0.663, 3.715], [10.577, 11.609, 4.724], [0.365, 12.291, 11.342], [12.59, 3.106, 8.012], [7.722, 4.936, 1.697], [2.932, 6.86, 4.188], [7.239, 7.852, 7.785], [11.629, 2.126, 3.483], [1.599, 6.012, 12.485]]}}, "structure_relaxed_by_dft": {"cubic_cell_side_angstrom": 13.718, "positions_angstrom": {"As": [[5.819, 6.819, 5.811], [5.009, 13.41, 11.647], [0.642, 4.592, 6.716], [5.558, 1.313, 1.777], [12.072, 13.119, 6.583], [13.399, 6.52, 5.47], [3.088, 13.355, 4.114], [1.189, 11.021, 8.049], [1.53, 5.573, 8.838], [5.447, 10.072, 11.879], [4.025, 1.533, 10.291], [9.537, 7.934, 4.616], [7.324, 7.364, 1.619], [5.161, 3.577, 11.265], [9.445, 6.813, 12.634], [12.423, 11.105, 8.009], [12.768, 5.516, 12.459], [10.861, 0.14, 10.244], [2.876, 10.89, 4.322], [11.817, 11.553, 10.355], [5.056, 0.119, 5.588], [0.895, 10.328, 5.651], [1.765, 2.472, 1.282], [9.915, 4.77, 0.287], [11.72, 7.749, 12.47], [5.732, 10.697, 1.819], [9.038, 9.498, 6.484], [10.132, 0.704, 1.877], [6.766, 11.132, 8.485], [6.293, 2.926, 7.198], [3.695, 9.224, 1.622], [6.739, 10.351, 4.058]], "Ge": [[1.589, 5.006, 0.968], [5.02, 7.313, 0.735], [0.842, 6.088, 3.213], [0.484, 0.728, 9.655], [3.297, 10.253, 13.118], [4.474, 12.863, 2.095], [11.28, 12.242, 2.428], [13.343, 1.265, 1.396], [8.743, 12.765, 10.996], [11.776, 8.158, 1.195], [1.666, 7.952, 5.896], [6.568, 0.771, 13.262], [12.089, 5.433, 10.051], [7.155, 7.879, 4.002]], "Se": [[1.891, 2.087, 11.193], [13.455, 7.186, 9.166], [4.177, 2.278, 6.26], [8.201, 12.753, 13.326]], "Te": [[7.588, 2.778, 11.943], [6.981, 4.51, 5.194], [9.882, 0.167, 7.796], [4.209, 4.91, 1.331], [2.95, 12.858, 13.637], [4.416, 10.603, 9.559], [11.236, 5.82, 2.292], [6.851, 0.055, 9.507], [9.51, 5.758, 10.217], [8.621, 10.29, 10.165], [5.491, 4.732, 8.934], [5.299, 7.425, 11.85], [3.026, 7.56, 8.105], [1.517, 3.053, 3.74], [0.363, 8.653, 2.214], [2.042, 13.478, 7.641], [9.942, 5.959, 6.32], [11.376, 1.137, 13.364], [1.143, 9.489, 11.845], [0.106, 12.386, 1.969], [10.054, 10.163, 1.347], [11.189, 8.329, 7.435], [4.83, 10.215, 5.898], [7.057, 0.652, 3.853], [10.553, 11.804, 4.872], [0.351, 12.321, 11.468], [12.432, 3.568, 8.175], [7.607, 4.797, 1.571], [3.245, 6.862, 4.103], [7.239, 8.053, 7.792], [11.864, 2.111, 3.363], [1.564, 6.291, 12.269]]}}, "run_times": ["a learned potential's quench at 0.5 K/ps in LAMMPS, 4 melts to a run, 4 runs (399 to 401 atoms): 7,154 to 7,305 s each on 4 vCPUs (AMD EPYC).", "a learned potential's quench of 6 small cells in LAMMPS (82 atoms): 255 s on 4 vCPUs (AMD EPYC).", "r²SCAN-D3 relaxation, 6 runs (82 atoms): 124 to 353 s each on 16 vCPUs (AMD EPYC, Intel Xeon).", "r²SCAN-D3 single point, 6 runs (82 atoms): 15 to 26 s each on 16 vCPUs (AMD EPYC, Intel Xeon).", "HSE06 single point, 6 runs (82 atoms): 31 to 50 s each on 16 vCPUs (AMD EPYC, Intel Xeon)."]}